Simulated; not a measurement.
{"series": "On the (111) face of a bixbyite oxide, PCl₃ hands one Cl to a metal atom, while the rest of it bonds to an O atom", "what_changes": "the compound", "about": "These values are gathered from the members' own records, and the series may have further members that aren't given here. A pair of members is compared in the methods that have both. The methods disagree on it if two put it in opposite orders, each by more than any stated margin, and it's otherwise too close to tell if one is within that margin. Signs are counted likewise. A percentage is null where the mean size is within the margin. Agreement between methods doesn't show that they're right.", "quantities": [{"quantity": "the adsorption energy, in eV", "methods_and_checks": ["A model of a step in thermal atomic layer etching. Materials and reagents are varied systematically, so this pair needn't be a known or workable etch. A star marks what is bound to the surface. Each gas is the one written molecule, though some would condense or form dimers, as those of Al and Ga do strongly. Plane-wave PAW DFT on slabs in the DFT code, with no zero-point terms. A learned potential proposed the structures, r²SCAN+rVV10 converged them, and any other method is a single point on those. This sort of step hasn't been checked against measurements on surfaces. RPBE has no dispersion term, so can put a state that dispersion binds, as it does a large adsorbed molecule, far too high. The methods' agreement is therefore also counted without it. A search with twice the effort and another seed led DFT to a highest saddle or a product over 0.1 eV lower in 8 of 28 repeated cases (by up to 1.19 eV), and to another sort of outcome in 3. On bare oxides alone, it found a lower one in 4 of 7. Products in which the halogen has also taken the site of one of the surface's O weren't sought, so the series leave out the few that turned up. "], "members": [{"member": "In₂O₃", "note": "O* + PCl₃ → O–PCl₂* + Cl*. The ligand lands beside the reacting atom. Its own record lists a doubt.", "r²SCAN+rVV10": -0.86, "HSE06-D3(BJ)": -0.93, "rev-vdW-DF2": -0.63, "RPBE": 0.27}, {"member": "Y₂O₃", "note": "O* + PCl₃ → O–PCl₂* + Cl*. The gas is bound as an adduct, by its P to the surface's O. The ligand lands beside the reacting atom. Its own record lists a doubt.", "r²SCAN+rVV10": -1.04, "HSE06-D3(BJ)": -1.27, "rev-vdW-DF2": -0.81, "RPBE": 0.09, "ωB97M-V": -0.94}], "agreement": {"margin": 0.03, "all methods but RPBE": {"on_each_member's_sign": {"agree": 2, "disagree": 0}, "on_each_pair's_order": {"agree": 1, "disagree": 0}}, "all methods": {"on_each_member's_sign": {"agree": 0, "disagree": 2}, "on_each_pair's_order": {"agree": 1, "disagree": 0}}, "HSE06-D3(BJ) against r²SCAN+rVV10": {"on_each_member's_sign": {"agree": 2, "disagree": 0}, "on_each_pair's_order": {"agree": 1, "disagree": 0}, "mean_difference": -0.15, "mean_absolute_difference_as_percent_of_the_mean_size": 15.8, "mean_absolute_difference_in_changes_between_members_as_percent_of_their_mean_size": 88.9}, "rev-vdW-DF2 against r²SCAN+rVV10": {"on_each_member's_sign": {"agree": 2, "disagree": 0}, "on_each_pair's_order": {"agree": 1, "disagree": 0}, "mean_difference": 0.23, "mean_absolute_difference_as_percent_of_the_mean_size": 24.2, "mean_absolute_difference_in_changes_between_members_as_percent_of_their_mean_size": 0.0}, "RPBE against r²SCAN+rVV10": {"on_each_member's_sign": {"agree": 0, "disagree": 2}, "on_each_pair's_order": {"agree": 1, "disagree": 0}, "mean_difference": 1.13, "mean_absolute_difference_as_percent_of_the_mean_size": 118.9, "mean_absolute_difference_in_changes_between_members_as_percent_of_their_mean_size": 0.0}}}, {"quantity": "the reaction energy, in eV", "methods_and_checks": ["A model of a step in thermal atomic layer etching. Materials and reagents are varied systematically, so this pair needn't be a known or workable etch. A star marks what is bound to the surface. Each gas is the one written molecule, though some would condense or form dimers, as those of Al and Ga do strongly. Plane-wave PAW DFT on slabs in the DFT code, with no zero-point terms. A learned potential proposed the structures, r²SCAN+rVV10 converged them, and any other method is a single point on those. This sort of step hasn't been checked against measurements on surfaces. RPBE has no dispersion term, so can put a state that dispersion binds, as it does a large adsorbed molecule, far too high. The methods' agreement is therefore also counted without it. A search with twice the effort and another seed led DFT to a highest saddle or a product over 0.1 eV lower in 8 of 28 repeated cases (by up to 1.19 eV), and to another sort of outcome in 3. On bare oxides alone, it found a lower one in 4 of 7. Products in which the halogen has also taken the site of one of the surface's O weren't sought, so the series leave out the few that turned up. "], "members": [{"member": "In₂O₃", "note": "O* + PCl₃ → O–PCl₂* + Cl*. It's to the lowest product that was found, and not the path's own. In that product the ligand is mainly on another metal atom than the reacting one. Its own record lists a doubt.", "r²SCAN+rVV10": -3.42, "HSE06-D3(BJ)": -3.51, "rev-vdW-DF2": -2.9, "RPBE": -1.76}, {"member": "Y₂O₃", "note": "O* + PCl₃ → O–PCl₂* + Cl*. It's to the lowest product that was found, and not the path's own. In that product the ligand is mainly on another metal atom than the reacting one. Its own record lists a doubt.", "r²SCAN+rVV10": -4.17, "HSE06-D3(BJ)": -4.32, "rev-vdW-DF2": -3.77, "RPBE": -2.83, "ωB97M-V": -4.26}], "agreement": {"margin": 0.03, "all methods but RPBE": {"on_each_member's_sign": {"agree": 2, "disagree": 0}, "on_each_pair's_order": {"agree": 1, "disagree": 0}}, "all methods": {"on_each_member's_sign": {"agree": 2, "disagree": 0}, "on_each_pair's_order": {"agree": 1, "disagree": 0}}, "HSE06-D3(BJ) against r²SCAN+rVV10": {"on_each_member's_sign": {"agree": 2, "disagree": 0}, "on_each_pair's_order": {"agree": 1, "disagree": 0}, "mean_difference": -0.12, "mean_absolute_difference_as_percent_of_the_mean_size": 3.2, "mean_absolute_difference_in_changes_between_members_as_percent_of_their_mean_size": 8.0}, "rev-vdW-DF2 against r²SCAN+rVV10": {"on_each_member's_sign": {"agree": 2, "disagree": 0}, "on_each_pair's_order": {"agree": 1, "disagree": 0}, "mean_difference": 0.46, "mean_absolute_difference_as_percent_of_the_mean_size": 12.1, "mean_absolute_difference_in_changes_between_members_as_percent_of_their_mean_size": 16.0}, "RPBE against r²SCAN+rVV10": {"on_each_member's_sign": {"agree": 2, "disagree": 0}, "on_each_pair's_order": {"agree": 1, "disagree": 0}, "mean_difference": 1.5, "mean_absolute_difference_as_percent_of_the_mean_size": 39.5, "mean_absolute_difference_in_changes_between_members_as_percent_of_their_mean_size": 42.7}}}]}